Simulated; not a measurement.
{"series": "The 180° wall on (010), with the tetragonal pattern reversed and the polar layers in register, which is locally Pbca, moving so that the threefold oxygens pass through the cations' plane, into the next tetrahedron along c, with Si in place of a cation, neutral, at (0, 0, 0) of the non-polar parent's cell, in a supercell of 168 sites", "what_changes": "the crystal", "about": "These values are gathered from the members' own records, and the series may have further members that aren't given here. A pair of members is compared in the methods that have both. The methods disagree on it if two put it in opposite orders, each by more than any stated margin, and it's otherwise too close to tell if one is within that margin. Signs are counted likewise. A percentage is null where the mean size is within the margin. Agreement between methods doesn't show that they're right.", "quantities": [{"quantity": "the defect's binding energy to the wall, in eV", "methods_and_checks": ["Plane-wave PAW DFT at 0 K in the DFT code. The structures are r²SCAN+rVV10's, and the other methods are single points on those, scaled to their own lattices. No measured binding energy was found. In cells of 1.5 to 2.25 times the area, those of 54 cases in wurtzites changed on average by 7% of their mean size (one more took another form), three in PbTiO₃ by 27% and nine in HfO₂ by 23%."], "members": [{"member": "HfO₂", "r²SCAN+rVV10": 0.01, "r²SCAN": 0.009, "PBEsol": 0.01, "LDA": 0.011, "HSE06": 0.007}, {"member": "Hf₀.₅Zr₀.₅O₂ (ordered, in planes that alternate along c)", "r²SCAN+rVV10": 0.012, "r²SCAN": 0.013, "PBEsol": 0.012, "LDA": 0.011, "HSE06": 0.013}, {"member": "ZrO₂", "note": "Deep in A the defect shifted 1 of the rows beside it by over a third of a reversal. Deep in B the defect shifted 1 of the rows beside it by over a third of a reversal. ", "r²SCAN+rVV10": -0.04, "r²SCAN": -0.04, "PBEsol": -0.035, "LDA": -0.016, "HSE06": -0.039}], "agreement": {"margin": 0.02, "all methods": {"on_each_member's_sign": {"agree": 0, "disagree": 0, "too_close_to_tell": 3}, "on_each_pair's_order": {"agree": 2, "disagree": 0, "too_close_to_tell": 1}}, "r²SCAN against r²SCAN+rVV10": {"on_each_member's_sign": {"agree": 1, "disagree": 0, "too_close_to_tell": 2}, "on_each_pair's_order": {"agree": 2, "disagree": 0, "too_close_to_tell": 1}, "mean_difference": 0.0, "mean_absolute_difference_as_percent_of_the_mean_size": 3.2, "mean_absolute_difference_in_changes_between_members_as_percent_of_their_mean_size": 3.8}, "PBEsol against r²SCAN+rVV10": {"on_each_member's_sign": {"agree": 1, "disagree": 0, "too_close_to_tell": 2}, "on_each_pair's_order": {"agree": 2, "disagree": 0, "too_close_to_tell": 1}, "mean_difference": 0.00167, "mean_absolute_difference_as_percent_of_the_mean_size": 8.1, "mean_absolute_difference_in_changes_between_members_as_percent_of_their_mean_size": 9.6}, "LDA against r²SCAN+rVV10": {"on_each_member's_sign": {"agree": 0, "disagree": 0, "too_close_to_tell": 3}, "on_each_pair's_order": {"agree": 2, "disagree": 0, "too_close_to_tell": 1}, "mean_difference": 0.008, "mean_absolute_difference_as_percent_of_the_mean_size": 41.9, "mean_absolute_difference_in_changes_between_members_as_percent_of_their_mean_size": 48.1}, "HSE06 against r²SCAN+rVV10": {"on_each_member's_sign": {"agree": 1, "disagree": 0, "too_close_to_tell": 2}, "on_each_pair's_order": {"agree": 2, "disagree": 0, "too_close_to_tell": 1}, "mean_difference": -0.000333, "mean_absolute_difference_as_percent_of_the_mean_size": 8.1, "mean_absolute_difference_in_changes_between_members_as_percent_of_their_mean_size": 7.7}}}, {"quantity": "the barrier of the step through the defect, as the mean of its two directions, less the clean wall's, in eV", "methods_and_checks": ["Plane-wave PAW DFT at 0 K in the DFT code. The structures are r²SCAN+rVV10's, and the other methods are single points on those, scaled to their own lattices. These barriers are for a periodic cell, and none has been checked against a measurement. In AlN eight defects' effects on one changed by 100% of their mean size, on average, in a cell of twice the area."], "members": [{"member": "HfO₂", "r²SCAN+rVV10": -0.177, "r²SCAN": -0.195, "PBEsol": -0.203, "LDA": -0.231, "HSE06": -0.242}, {"member": "Hf₀.₅Zr₀.₅O₂ (ordered, in planes that alternate along c)", "r²SCAN+rVV10": -0.14, "r²SCAN": -0.161, "PBEsol": -0.176, "LDA": -0.201, "HSE06": -0.217}, {"member": "ZrO₂", "note": "Deep in A the defect shifted 1 of the rows beside it by over a third of a reversal. Deep in B the defect shifted 1 of the rows beside it by over a third of a reversal. Band 1 has more humps than its images resolve, so a lower form or path may have been missed. Band 3 has more humps than its images resolve, so a lower form or path may have been missed.", "r²SCAN+rVV10": -0.115, "r²SCAN": -0.085, "PBEsol": -0.181, "LDA": -0.267, "HSE06": -0.108}], "agreement": {"margin": 0.02, "all methods": {"on_each_member's_sign": {"agree": 3, "disagree": 0}, "on_each_pair's_order": {"agree": 1, "disagree": 2}}, "r²SCAN against r²SCAN+rVV10": {"on_each_member's_sign": {"agree": 3, "disagree": 0}, "on_each_pair's_order": {"agree": 3, "disagree": 0}, "mean_difference": -0.003, "mean_absolute_difference_as_percent_of_the_mean_size": 16.0, "mean_absolute_difference_in_changes_between_members_as_percent_of_their_mean_size": 82.3}, "PBEsol against r²SCAN+rVV10": {"on_each_member's_sign": {"agree": 3, "disagree": 0}, "on_each_pair's_order": {"agree": 2, "disagree": 0, "too_close_to_tell": 1}, "mean_difference": -0.0427, "mean_absolute_difference_as_percent_of_the_mean_size": 29.6, "mean_absolute_difference_in_changes_between_members_as_percent_of_their_mean_size": 64.5}, "LDA against r²SCAN+rVV10": {"on_each_member's_sign": {"agree": 3, "disagree": 0}, "on_each_pair's_order": {"agree": 1, "disagree": 2}, "mean_difference": -0.089, "mean_absolute_difference_as_percent_of_the_mean_size": 61.8, "mean_absolute_difference_in_changes_between_members_as_percent_of_their_mean_size": 158.1}, "HSE06 against r²SCAN+rVV10": {"on_each_member's_sign": {"agree": 3, "disagree": 0}, "on_each_pair's_order": {"agree": 3, "disagree": 0}, "mean_difference": -0.045, "mean_absolute_difference_as_percent_of_the_mean_size": 34.5, "mean_absolute_difference_in_changes_between_members_as_percent_of_their_mean_size": 135.5}}}, {"quantity": "the highest climb to pass the defect, in the harder direction, less the clean wall's barrier, in eV", "methods_and_checks": ["Plane-wave PAW DFT at 0 K in the DFT code. The structures are r²SCAN+rVV10's, and the other methods are single points on those, scaled to their own lattices. These barriers are for a periodic cell, and none has been checked against a measurement. In AlN eight defects' effects on one changed by 100% of their mean size, on average, in a cell of twice the area."], "members": [{"member": "HfO₂", "r²SCAN+rVV10": 0.402, "r²SCAN": 0.414, "PBEsol": 0.354, "LDA": 0.335, "HSE06": 0.419}, {"member": "Hf₀.₅Zr₀.₅O₂ (ordered, in planes that alternate along c)", "r²SCAN+rVV10": 0.414, "r²SCAN": 0.419, "PBEsol": 0.359, "LDA": 0.348, "HSE06": 0.414}, {"member": "ZrO₂", "note": "Deep in A the defect shifted 1 of the rows beside it by over a third of a reversal. Deep in B the defect shifted 1 of the rows beside it by over a third of a reversal. Band 1 has more humps than its images resolve, so a lower form or path may have been missed. Band 3 has more humps than its images resolve, so a lower form or path may have been missed.", "r²SCAN+rVV10": 0.57, "r²SCAN": 0.569, "PBEsol": 0.484, "LDA": 0.532, "HSE06": 0.553}], "agreement": {"margin": 0.02, "all methods": {"on_each_member's_sign": {"agree": 3, "disagree": 0}, "on_each_pair's_order": {"agree": 2, "disagree": 0, "too_close_to_tell": 1}}, "r²SCAN against r²SCAN+rVV10": {"on_each_member's_sign": {"agree": 3, "disagree": 0}, "on_each_pair's_order": {"agree": 2, "disagree": 0, "too_close_to_tell": 1}, "mean_difference": 0.00533, "mean_absolute_difference_as_percent_of_the_mean_size": 1.3, "mean_absolute_difference_in_changes_between_members_as_percent_of_their_mean_size": 7.7}, "PBEsol against r²SCAN+rVV10": {"on_each_member's_sign": {"agree": 3, "disagree": 0}, "on_each_pair's_order": {"agree": 2, "disagree": 0, "too_close_to_tell": 1}, "mean_difference": -0.063, "mean_absolute_difference_as_percent_of_the_mean_size": 13.6, "mean_absolute_difference_in_changes_between_members_as_percent_of_their_mean_size": 22.6}, "LDA against r²SCAN+rVV10": {"on_each_member's_sign": {"agree": 3, "disagree": 0}, "on_each_pair's_order": {"agree": 2, "disagree": 0, "too_close_to_tell": 1}, "mean_difference": -0.057, "mean_absolute_difference_as_percent_of_the_mean_size": 12.3, "mean_absolute_difference_in_changes_between_members_as_percent_of_their_mean_size": 17.3}, "HSE06 against r²SCAN+rVV10": {"on_each_member's_sign": {"agree": 3, "disagree": 0}, "on_each_pair's_order": {"agree": 2, "disagree": 0, "too_close_to_tell": 1}, "mean_difference": 0.0, "mean_absolute_difference_as_percent_of_the_mean_size": 2.5, "mean_absolute_difference_in_changes_between_members_as_percent_of_their_mean_size": 20.2}}}]}